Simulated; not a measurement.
{"property": "how strain changes a point defect's energies", "host": "silicon", "formula": "Si", "defect": "N on a site of Si paired with Se on a site of Si", "symbol": "N_Si–Se_Si", "method": "Plane-wave PAW DFT, in a supercell of 256 sites with one k-point away from Γ, Gaussian smearing of 0.01 eV and no symmetry, at 0 K and without vibrations, dispersion or spin–orbit coupling. Each charge starts from its own lowest site, structure and spin, which a search of many sites, rebonded shapes and random moves had found in r²SCAN and HSE06, without strain and with an older build. HSE06 relaxed the atoms to 0.005 eV/Å without strain, and to 0.01 at each strain of the series. DD-r²SCAN and r²SCAN each moved the atoms again, without strain. Each method has its own lattice and elastic constants, and its cutoff's middle is 510 eV in HSE06, 570 eV in DD-r²SCAN and 570 eV in r²SCAN. DD-r²SCAN is a dielectric-dependent global hybrid on r²SCAN, whose 8.5% of exact exchange is the inverse of r²SCAN's optical permittivity. G₀W₀ gives only the slope of the host's gap, on r²SCAN's orbitals and lattice and among 6×6×6 k-points, and warned that its gap or screening isn't converged. Each relaxed cell was searched for lower electronic states, with an open shell's net spin held. A strained one starts from the unstrained structure and magnetic order, so another form may come lower under strain. Dipoles come from the stress less the perfect supercell's, averaged over the defect's own symmetry. Charged formation energies have Kumagai and Oba's correction, with r²SCAN's static permittivity and its slope in the strain. Their dipoles take the band edge's own slope, in place of the program's estimated offset.", "known_error": "Against measurements, and as a share of their mean size, HSE06 missed the volumes of 12 dopants in Si, Ge, GaAs and diamond by 20% on average, the pressure shifts of 16 levels in Si, Ge, GaAs and InP by 19%, and the traceless dipoles of 6 defects in Si and diamond by 26%, with every clear sign right. Most of those levels' shifts are largely the band's own. No other host was checked, and so no oxide or nitride.", "definitions": "Strain and stress are positive in tension. The conventional cell's a lies along x and its b in the plane of x and y, and tensors are listed as xx, yy, zz, yz, xz and xy. The elastic dipole is minus the formation energy's slope in the strain, with the atoms' chemical potentials fixed. The relaxation volume is that energy's slope in the pressure, where 1 Å³ is 6.24 meV/GPa. It's the crystal's change of volume at a fixed number of sites. An atom's listed neighbours are only its nearest, and may leave out bonds that are over about a tenth longer. A charged defect's values depend on where its electrons go, and have the Fermi level tied to the valence band's top unless they name the conduction band. Where a strain splits either edge, dipoles and slopes take its mean, while the series takes the highest valence state and the lowest conduction one. Under biaxial strain the crystal is a film on the named plane with a free face, and under uniaxial stress a bar along the named direction with free sides, both by linear elasticity. Slopes are for the printed orientation under each equivalent plane or direction. The series takes at each sign the one that lowers the energy most, as if the defect could turn. Each charge is oriented and turned by itself, so the difference of two charges' printed slopes needn't be a level's.", "notes": [], "host_crystal": {"space_group": "Fd-3m", "a_b_c_Å": {"HSE06": [5.439, 5.439, 5.439], "DD-r²SCAN": [5.438, 5.438, 5.438], "r²SCAN": [5.444, 5.444, 5.444]}, "volume_per_atom_Å3": {"HSE06": 20.11, "DD-r²SCAN": 20.1, "r²SCAN": 20.17}, "bulk_modulus_GPa": {"HSE06": 98, "DD-r²SCAN": 99, "r²SCAN": 97}, "elastic_constants_in_HSE06_GPa": {"C11": 169, "C12": 63, "C44": 81}, "band_gap_eV": {"HSE06": 1.14, "DD-r²SCAN": 1.13, "r²SCAN": 0.77}, "gap_under_pressure_meV_per_GPa": {"HSE06": -17.8, "DD-r²SCAN": -17.0, "r²SCAN": -17.7, "G₀W₀": -15.4}, "dipole_to_add_per_unit_charge_for_the_conduction_band_in_HSE06_eV": [-1.7, -1.7, -1.7, 0.0, 0.0, 0.0]}, "states": [{"charge": 1, "net_spin_μB": 0, "structure_in_HSE06": {"point_group_within_0.04_Å": "3m", "in_words": "One Se has 3 Si at 2.41 Å, and lies on a site of Si, which in the perfect crystal has 4 neighbours at a mean 2.35 Å. One N has 3 Si at 1.83 Å, and lies 0.68 Å from a site of Si, which in the perfect crystal has 4 neighbours at a mean 2.35 Å. The host's other largest moves are Si by 0.41 Å, Si by 0.41 Å and Si by 0.41 Å.", "nearest_atoms_Å": ["Se 0.91 0.91 0.91", "N -0.91 -0.91 -0.91", "Si 0.47 -1.76 -1.76", "Si -1.76 0.47 -1.76", "Si -1.76 -1.76 0.47", "Si 2.30 2.30 -0.49", "Si -0.49 2.30 2.30", "Si 2.30 -0.49 2.30"]}, "Bader_charges_and_volumes_in_HSE06": "Se -1.10 e and 30.2 Å³; N -2.29 e and 17.9 Å³", "elastic_dipole_eV": {"HSE06": [-10.2, -10.2, -10.2, 8.0, 8.0, 8.0], "DD-r²SCAN": [-10.1, -10.1, -10.1, 8.0, 8.0, 8.0], "r²SCAN": [-9.8, -9.8, -9.8, 7.9, 7.9, 7.9]}, "relaxation_volume_Å3": {"HSE06": -16.6, "DD-r²SCAN": -16.4, "r²SCAN": -16.2}, "relaxation_volume_with_the_Fermi_level_at_the_conduction_band_Å3": {"HSE06": -19.5, "DD-r²SCAN": -19.1, "r²SCAN": -19.0}, "slopes_of_the_formation_energy": {"meV_per_%_of_biaxial_strain": {"(0 0 1), (0 1 0), (1 0 0)": {"HSE06": 128, "DD-r²SCAN": 128, "r²SCAN": 124}}, "meV_per_%_of_strain_under_uniaxial_stress": {"[1 1 0], [0 1 1], [1 0 1]": {"HSE06": -26, "DD-r²SCAN": -26, "r²SCAN": -26}, "[1 -1 0], [1 0 -1], [0 1 -1]": {"HSE06": 145, "DD-r²SCAN": 145, "r²SCAN": 142}}}}, {"charge": 0, "net_spin_μB": 1, "structure_in_HSE06": {"point_group_within_0.04_Å": "3m", "in_words": "One N has 3 Si at 1.83 Å, and lies 0.67 Å from a site of Si, which in the perfect crystal has 4 neighbours at a mean 2.35 Å. One Se has 3 Si at 2.42 Å, and lies 0.15 Å from a site of Si, which in the perfect crystal has 4 neighbours at a mean 2.35 Å. The host's other largest moves are Si by 0.41 Å, Si by 0.41 Å and Si by 0.41 Å.", "nearest_atoms_Å": ["Se -0.92 0.92 0.92", "N 0.92 -0.92 -0.92", "Si -0.47 -1.76 -1.76", "Si 1.76 0.46 -1.76", "Si 1.76 -1.76 0.47", "Si 0.53 2.29 2.29", "Si -2.29 2.29 -0.53", "Si -2.29 -0.53 2.29"]}, "Bader_charges_and_volumes_in_HSE06": "N -2.29 e and 17.9 Å³; Se -1.06 e and 30.1 Å³", "relaxation_volume_Å3": {"HSE06": -18.2, "DD-r²SCAN": -17.8, "r²SCAN": -17.8}, "slopes_of_the_formation_energy": {"meV_per_%_of_biaxial_strain": {"(0 0 1), (0 1 0), (1 0 0)": {"HSE06": 140, "DD-r²SCAN": 139, "r²SCAN": 136}}, "meV_per_%_of_strain_under_uniaxial_stress": {"[1 1 0], [1 0 1], [0 1 -1]": {"HSE06": 132, "DD-r²SCAN": 132, "r²SCAN": 129}, "[1 -1 0], [1 0 -1], [0 1 1]": {"HSE06": -1, "DD-r²SCAN": -1, "r²SCAN": -1}}}}], "levels": [{"transition": "(+1/0)", "above_the_valence_band_eV": {"HSE06": 1.06, "DD-r²SCAN": 0.98, "r²SCAN": 0.72}, "growth_of_its_distance_from_the_valence_band_meV_per_GPa": {"HSE06": -10, "DD-r²SCAN": -9, "r²SCAN": -10}, "growth_of_its_distance_from_the_conduction_band_meV_per_GPa": {"HSE06": -8, "DD-r²SCAN": -8, "r²SCAN": -8}}], "agreement_of_the_methods": "Each of the defect's volumes and slopes has 3 methods. Of the 10 that aren't close to zero, they agree on every sign, and their range is a median 3% of the largest size. They agree on the order of the charges' volumes. With r²SCAN in a supercell of 512 sites with its own shape and k-point, the relaxation volume of the charge +1 is -16.2 Å³ against -16.2, which differs by 0% of the host's volume per atom. Its dipole's components change by up to 0.0 eV and its principal values by 0.0, of at most 17.6. With r²SCAN in a supercell of 512 sites with its own shape and k-point, the relaxation volume of the charge 0 is -18.1 Å³ against -17.8, which differs by 2% of the host's volume per atom. Its dipole's components change by up to 2.0 eV and its principal values by 2.9, of at most 16.8.", "series_in_HSE06": {"hydrostatic_pressure": {"volume_change_%": [-1.5, 0.0, 1.5], "pressure_GPa": [1.52, 0.0, -1.42], "band_gap_eV": [1.109, 1.136, 1.162], "charge_+1": {"change_in_formation_energy_meV": [-156, 0, 147], "the_same_at_the_conduction_band_meV": [-183, 0, 173], "mean_distance_from_Se_to_its_3_nearest_Si_Å": [2.401, 2.412, 2.422], "mean_distance_from_N_to_its_3_nearest_Si_Å": [1.819, 1.827, 1.834]}, "charge_0": {"change_in_formation_energy_meV": [-173, 0, 162], "mean_distance_from_N_to_its_3_nearest_Si_Å": [1.818, 1.826, 1.834], "mean_distance_from_Se_to_its_3_nearest_Si_Å": [2.413, 2.424, 2.436]}, "(+1/0)_above_the_valence_band_eV": [1.046, 1.063, 1.077]}, "biaxial_strain_on_(0 0 1)_unless_another_is_named": {"strain_%": [-2.0, -1.0, 0.0, 1.0, 2.0], "stress_GPa": [-3.92, -1.9, 0.0, 1.8, 3.49], "volume_change_per_unit_strain": 1.26, "band_gap_eV": [0.89, 1.015, 1.136, 0.965, 0.8], "rise_of_the_valence_top_beyond_its_mean_slope_meV": [97, 46, 0, 86, 169], "what_spin–orbit_coupling_would_add_to_that_rise_meV": [0, 0, 0, -14, -15], "charge_+1": {"change_in_formation_energy_meV": [-195, -90, 0, 204, 390], "the_same_at_the_conduction_band_meV": [-441, -211, 0, 33, 54], "mean_distance_from_Se_to_its_3_nearest_Si_Å": [2.394, 2.403, 2.412, 2.421, 2.43], "mean_distance_from_N_to_its_3_nearest_Si_Å": [1.815, 1.821, 1.827, 1.833, 1.839]}, "charge_0": {"change_in_formation_energy_meV": [-360, -162, 0, 115, 187], "mean_distance_from_N_to_its_3_nearest_Si_Å": [1.814, 1.82, 1.826, 1.832, 1.838], "mean_distance_from_Se_to_its_3_nearest_Si_Å": [2.404, 2.414, 2.424, 2.433, 2.44]}, "(+1/0)_above_the_valence_band_eV": [0.897, 0.991, 1.063, 0.974, 0.859], "notes": ["At -2%, +1% and +2%, (+1/0) lies in the conduction band, so the charge 0 isn't stable in the gap there, though the supercell holds it."]}, "uniaxial_stress_along_[1 1 0]_unless_another_is_named": {"strain_%": [-1.0, 0.0, 1.0], "stress_GPa": [-1.76, 0.0, 1.7], "volume_change_per_unit_strain": 0.59, "band_gap_eV": [1.027, 1.136, 1.048], "rise_of_the_valence_top_beyond_its_mean_slope_meV": [74, 0, 40], "what_spin–orbit_coupling_would_add_to_that_rise_meV": [-13, 0, -5], "charge_+1": {"direction": ["[1 -1 0]", null, "[1 1 0]"], "change_in_formation_energy_meV": [-74, 0, 9], "the_same_at_the_conduction_band_meV": [-183, 0, -79], "mean_distance_from_Se_to_its_3_nearest_Si_Å": [2.405, 2.412, 2.414], "mean_distance_from_N_to_its_3_nearest_Si_Å": [1.822, 1.827, 1.828]}, "charge_0": {"direction": ["[1 1 0]", null, "[1 -1 0]"], "change_in_formation_energy_meV": [-146, 0, -7], "mean_distance_from_N_to_its_3_nearest_Si_Å": [1.822, 1.826, 1.828], "mean_distance_from_Se_to_its_3_nearest_Si_Å": [2.417, 2.424, 2.427]}, "(+1/0)_above_the_valence_band_eV": [0.99, 1.063, 1.046]}}, "run_times": ["HSE06 relaxation and search for lower states of the perfect supercell, in the DFT code (256 atoms): 48 s on one H200.", "HSE06 relaxation and search for lower states, in the DFT code, 2 runs (256 atoms): 71 to 78 s each on one H100.", "HSE06 relaxations and searches for lower states under strain of the perfect supercell, in the DFT code, 4 runs (256 atoms): 83 to 147 s each on one H200.", "HSE06 relaxations and searches for lower states under strain, in the DFT code, 2 runs (256 atoms): 429 to 457 s each on one H100.", "DD-r²SCAN relaxation and search for lower states of the perfect supercell, in the DFT code (256 atoms): 62 s on one H200.", "DD-r²SCAN relaxation and search for lower states, in the DFT code, 2 runs (256 atoms): 77 to 94 s each on one H100.", "r²SCAN relaxation and search for lower states of the perfect supercell, in the DFT code (256 atoms): 229 s on 16 vCPUs (AMD EPYC).", "r²SCAN relaxation and search for lower states, in the DFT code, 2 runs (256 atoms): 360 to 766 s each on 16 vCPUs (Intel Xeon).", "r²SCAN relaxation and search for lower states of the perfect supercell, in the DFT code (512 atoms): 542 s on 32 vCPUs (AMD EPYC).", "r²SCAN relaxation and search for lower states, in the DFT code, 2 runs (512 atoms): 783 to 1,471 s each on 32 vCPUs (AMD EPYC, Intel Xeon)."]}